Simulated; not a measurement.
{"series": "Adsorption of substituted benzenes on bare α-Al₂O₃(0001)", "what_changes": "the substituent", "about": "These values are gathered from the members' own records, and the series may have further members that aren't given here. A pair of members is compared in the methods that have both. The methods disagree on it if two put it in opposite orders, each by more than any stated margin, and it's otherwise too close to tell if one is within that margin. Signs are counted likewise. A percentage is null where the mean size is within the margin. Agreement between methods doesn't show that they're right.", "quantities": [{"quantity": "adsorption energy, in eV", "methods_and_checks": ["Plane-wave PAW DFT, with one adsorbate in a periodic slab's cell. A learned potential proposed the poses, r²SCAN+rVV10 relaxed the best, and the other functionals took its lowest structure, which they relaxed again on metals and left as it was elsewhere, so another form may be lower in them. Each value is for the lowest structure found in which the adsorbate stays whole, counted from the clean slab and the free adsorbate, and is negative for binding. A member that reacted in every start, or in effect in its lowest structure, is missing. Reactions weren't searched for and no barrier was calculated, so a member with no remark on a lower product may be only metastable too. Members can also differ in their cell, as each one's coverage shows, and unlike surfaces in their slab's thickness and in how fully they're ended."], "members": [{"member": "C6H6", "note": "0.7 per nm²; C bonded to the surface's Al at 2.28 Å", "r²SCAN+rVV10": -1.01, "rev-vdW-DF2": -0.87, "RPBE-D3": -0.91, "HSE06-D3": -1.15, "ωB97M-V": -1.05}, {"member": "aniline", "note": "0.7 per nm²; N bonded to the surface's Al at 2.03 Å", "r²SCAN+rVV10": -2.25, "rev-vdW-DF2": -1.99, "RPBE-D3": -1.97, "HSE06-D3": -2.39, "ωB97M-V": -2.32}, {"member": "phenol", "note": "0.7 per nm²; O bonded to the surface's Al at 2.01 Å", "r²SCAN+rVV10": -1.79, "rev-vdW-DF2": -1.54, "RPBE-D3": -1.5, "HSE06-D3": -1.88, "ωB97M-V": -1.86}], "agreement": {"margin": 0.05, "all methods": {"on_each_member's_sign": {"agree": 3, "disagree": 0}, "on_each_pair's_order": {"agree": 3, "disagree": 0}}, "rev-vdW-DF2 against r²SCAN+rVV10": {"on_each_member's_sign": {"agree": 3, "disagree": 0}, "on_each_pair's_order": {"agree": 3, "disagree": 0}, "mean_difference": 0.217, "mean_absolute_difference_as_percent_of_the_mean_size": 12.9, "mean_absolute_difference_in_changes_between_members_as_percent_of_their_mean_size": 9.7}, "RPBE-D3 against r²SCAN+rVV10": {"on_each_member's_sign": {"agree": 3, "disagree": 0}, "on_each_pair's_order": {"agree": 3, "disagree": 0}, "mean_difference": 0.223, "mean_absolute_difference_as_percent_of_the_mean_size": 13.3, "mean_absolute_difference_in_changes_between_members_as_percent_of_their_mean_size": 15.3}, "HSE06-D3 against r²SCAN+rVV10": {"on_each_member's_sign": {"agree": 3, "disagree": 0}, "on_each_pair's_order": {"agree": 3, "disagree": 0}, "mean_difference": -0.123, "mean_absolute_difference_as_percent_of_the_mean_size": 7.3, "mean_absolute_difference_in_changes_between_members_as_percent_of_their_mean_size": 4.0}, "ωB97M-V against r²SCAN+rVV10": {"on_each_member's_sign": {"agree": 3, "disagree": 0}, "on_each_pair's_order": {"agree": 3, "disagree": 0}, "mean_difference": -0.06, "mean_absolute_difference_as_percent_of_the_mean_size": 3.6, "mean_absolute_difference_in_changes_between_members_as_percent_of_their_mean_size": 2.4}}}]}